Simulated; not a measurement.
{"formula": "Fr2CoMnS4", "space_group": "Fddd", "property": "Bader charges", "method": {"name": "r²SCAN+rVV10, with Bader's analysis of the density", "program": "our DFT code", "known_error": "In our tests on over 100 crystals, our DFT code's and VASP's mean charges of an element differed by 0.01 e in the median, and by about 0.3 e at most, in perchlorates, where our DFT code's match a calculation with all the electrons."}, "notes": ["A Bader charge is not an oxidation state: in a salt it's usually smaller, and in an alloy it also counts how the atoms share the space.", "Our own script averages the atoms' charges, and gives any maximum of the density on a bond between two like atoms of a non-metal or metalloid to those atoms.", "The values leave out spin–orbit coupling.", "The remaining notes are on the crystal's structure and ground state.", "Nearly all the compounds of Fr from which the hull is built are copies of like elements' compounds, so a missing competing phase is likelier than usual.", "r²SCAN's large moments can open a gap in a chalcogenide or pnictide of Fe, Co or Ni that is really a metal, as FeSe is, though a real gap may also be over twice as wide.", "r²SCAN+rVV10 can choose the wrong magnetic order, or give one to a crystal that really has none."], "values": {"mean_charges_e": {"Fr": 0.84, "Co": 0.88, "Mn": 1.15, "S": -0.93}, "mean_basin_volumes_Å3": {"Fr": 41.5, "Co": 11.7, "Mn": 11.4, "S": 32.2}}, "structure": {"origin_choice": 2, "cell": {"a": 5.395, "b": 14.219, "c": 24.546}, "sites": [["Fr", "16g", 0.125, 0.125, 0.448], ["Co", "8a", 0.125, 0.125, 0.125], ["Mn", "8b", 0.125, 0.125, 0.625], ["S", "32h", 0.1292, 0.2869, 0.9254]], "relaxed_in": "r²SCAN+rVV10", "starting_structure": "a guess, made by putting other elements into another crystal's structure, with its cell estimated from like compounds, by learned potentials and a fit to DFT's volumes"}, "ground_state": {"method": "r²SCAN+rVV10", "program": "our DFT code", "energy_above_hull_meV_per_atom": 0, "magnetic_order": "ferrimagnetic"}, "run_times": {"this_property": ["Our DFT code, r²SCAN+rVV10 single point with Bader charges (16 atoms, 80 k-points, spin-polarised): 84 s on 16 vCPUs (Intel Xeon)."]}}